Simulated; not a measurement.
{"material": "amorphous Si₆₉Sr₃₁ oxynitride with 28% N", "family": "silicate, aluminate and oxynitride glasses", "design": {"Al": 0, "Mg": 0, "Sr": 31, "La": 0, "Y": 0, "Sc": 0, "Ta": 0, "Ti": 0, "nitrogen": 28}, "nominal_atomic_percent": {"Si": 27.8, "Sr": 12.49, "O": 43.0, "N": 16.72}, "method": "One small cell of this glass, which a learned potential quenched from the melt. r²SCAN in the DFT code relaxed the atoms without spin, in a cell whose volume the potential had set, and HSE06 was run on the result. A gap lies between a cell's highest filled and lowest empty levels at Γ, so tail and defect states count. The formation energy is from the elements' crystals and O₂ and N₂ molecules, with no correction. The quench is many orders of magnitude faster than any real melt's, and the glass has no hydrogen or pores, so a deposited film may be denser or lighter. This composition may crystallise, unmix or lose nitrogen when it is really melted.", "check_against_measurements": "None of these values has been checked against measurements.", "atoms_in_the_cell": {"N": 14, "O": 36, "Si": 23, "Sr": 11}, "shows_crystalline_order": false, "formation_energy_ev_per_atom": -2.497, "r2scan_gap_ev": 3.086, "hse06_gap_ev": 3.94, "relaxation": {"converged": true, "steps": 7, "energy_change_ev": -0.164, "largest_force_left_ev_per_angstrom": 0.066}, "structure_from_the_learned_potential": {"cubic_cell_side_angstrom": 10.631, "positions_angstrom": {"N": [[3.797, 9.085, 9.1], [9.382, 1.372, 3.169], [2.027, 9.463, 2.203], [3.967, 8.095, 6.434], [1.904, 9.849, 5.13], [6.893, 2.689, 1.641], [1.995, 7.033, 9.913], [7.092, 2.227, 9.4], [4.189, 6.435, 3.912], [1.388, 8.586, 7.644], [10.154, 5.665, 6.762], [1.582, 5.591, 1.504], [10.48, 5.066, 9.644], [4.121, 4.245, 5.81]], "O": [[0.639, 0.988, 1.075], [3.236, 0.821, 0.634], [8.811, 8.916, 1.95], [7.401, 4.752, 3.632], [8.171, 6.85, 9.661], [0.133, 5.214, 4.077], [2.491, 4.231, 3.658], [4.694, 5.011, 8.255], [8.071, 0.609, 0.952], [0.542, 3.275, 2.318], [4.915, 3.838, 3.21], [1.451, 9.693, 10.192], [5.885, 6.311, 6.068], [6.731, 3.942, 7.006], [5.738, 8.534, 4.299], [4.083, 0.004, 3.586], [5.141, 3.703, 10.56], [7.072, 2.227, 3.97], [6.732, 10.592, 2.947], [5.945, 6.794, 0.666], [9.345, 9.593, 9.996], [5.966, 7.557, 8.575], [6.879, 9.077, 10.588], [1.063, 3.574, 7.561], [5.856, 0.273, 5.427], [8.204, 9.662, 6.293], [2.69, 4.385, 9.933], [9.305, 6.115, 1.3], [1.638, 1.221, 3.435], [9.09, 3.335, 7.867], [1.51, 7.1, 5.423], [3.953, 2.428, 8.524], [7.843, 4.469, 10.439], [7.582, 1.452, 6.946], [9.536, 7.426, 4.745], [5.913, 9.956, 7.713]], "Si": [[7.5, 2.781, 7.897], [7.725, 1.314, 2.528], [5.39, 4.861, 6.719], [6.533, 3.522, 3.101], [0.27, 1.674, 2.562], [1.953, 10.535, 0.876], [4.12, 3.831, 9.258], [1.124, 4.727, 2.855], [5.591, 10.175, 4.02], [4.887, 7.32, 5.147], [3.957, 4.805, 4.223], [8.304, 9.657, 0.607], [2.175, 8.551, 6.15], [2.437, 10.321, 3.622], [1.477, 5.516, 10.428], [6.782, 3.267, 0.048], [6.953, 10.602, 6.593], [2.188, 8.565, 9.146], [10.369, 4.445, 7.927], [8.983, 5.597, 10.472], [6.658, 7.5, 10.062], [4.857, 8.627, 7.922], [10.619, 6.382, 5.294]], "Sr": [[8.921, 3.468, 5.047], [5.164, 0.493, 9.861], [7.62, 6.977, 2.931], [2.363, 5.822, 7.431], [9.417, 8.116, 7.824], [0.242, 7.946, 1.144], [2.767, 2.115, 6.444], [3.269, 2.96, 1.594], [9.677, 1.373, 9.785], [9.796, 9.767, 4.428], [3.704, 7.3, 1.502]]}}, "structure_relaxed_by_dft": {"cubic_cell_side_angstrom": 10.631, "positions_angstrom": {"N": [[3.811, 9.068, 9.14], [9.348, 1.372, 3.149], [2.007, 9.501, 2.2], [3.977, 8.092, 6.446], [1.885, 9.85, 5.141], [6.815, 2.649, 1.634], [1.945, 7.059, 9.927], [7.064, 2.255, 9.396], [4.195, 6.429, 3.912], [1.4, 8.554, 7.65], [10.268, 5.615, 6.755], [1.644, 5.527, 1.487], [10.496, 5.024, 9.622], [4.118, 4.257, 5.824]], "O": [[0.658, 1.045, 1.066], [3.266, 0.839, 0.65], [8.814, 8.903, 1.958], [7.359, 4.733, 3.584], [8.199, 6.821, 9.663], [0.129, 5.293, 4.028], [2.465, 4.239, 3.703], [4.707, 5.045, 8.245], [8.079, 0.588, 0.95], [0.486, 3.289, 2.378], [4.879, 3.829, 3.197], [1.469, 9.728, 10.188], [5.898, 6.313, 6.052], [6.737, 3.951, 6.99], [5.726, 8.539, 4.291], [4.061, 10.627, 3.598], [5.138, 3.775, 10.562], [7.062, 2.221, 3.964], [6.694, 10.592, 2.934], [5.968, 6.756, 0.651], [9.36, 9.575, 10.01], [5.978, 7.556, 8.573], [6.902, 9.037, 10.592], [1.063, 3.47, 7.573], [5.854, 0.27, 5.437], [8.207, 9.692, 6.309], [2.687, 4.411, 9.865], [9.363, 6.115, 1.294], [1.592, 1.223, 3.468], [9.091, 3.317, 7.855], [1.548, 7.11, 5.425], [3.984, 2.45, 8.546], [7.858, 4.458, 10.519], [7.56, 1.455, 6.962], [9.559, 7.453, 4.841], [5.914, 9.951, 7.729]], "Si": [[7.495, 2.796, 7.894], [7.689, 1.309, 2.511], [5.398, 4.878, 6.72], [6.488, 3.489, 3.105], [0.247, 1.68, 2.565], [1.965, 10.569, 0.87], [4.139, 3.867, 9.246], [1.123, 4.726, 2.856], [5.568, 10.181, 4.03], [4.891, 7.325, 5.143], [3.944, 4.801, 4.233], [8.309, 9.637, 0.611], [2.182, 8.555, 6.16], [2.405, 10.334, 3.632], [1.488, 5.524, 10.417], [6.762, 3.282, 0.054], [6.939, 10.607, 6.61], [2.188, 8.586, 9.156], [10.403, 4.39, 7.917], [9.021, 5.575, 10.48], [6.68, 7.467, 10.051], [4.858, 8.619, 7.939], [0.036, 6.394, 5.302]], "Sr": [[8.9, 3.526, 4.972], [5.183, 0.471, 9.886], [7.601, 6.943, 2.85], [2.374, 5.849, 7.424], [9.394, 8.072, 7.789], [0.25, 7.983, 1.144], [2.805, 2.116, 6.481], [3.24, 2.99, 1.564], [9.668, 1.345, 9.784], [9.74, 9.761, 4.379], [3.728, 7.31, 1.479]]}}, "run_times": ["a learned potential's quench at 7 K/ps in LAMMPS, 4 melts to a run, 4 runs (397 to 402 atoms): 3,957 to 4,118 s each on 4 vCPUs (AMD EPYC).", "a learned potential's quench of 6 small cells in LAMMPS (82 atoms): 270 s on 4 vCPUs (AMD EPYC).", "r²SCAN relaxation, 6 runs (77 to 84 atoms): 28 to 81 s each on 16 vCPUs (AMD EPYC).", "r²SCAN single point, 6 runs (77 to 84 atoms): 6 to 12 s each on 16 vCPUs (AMD EPYC).", "HSE06 single point, 6 runs (77 to 84 atoms): 19 to 27 s each on 16 vCPUs (AMD EPYC, Intel Xeon)."]}